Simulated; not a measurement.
{"series": "Diffusion of the Co interstitial along interfaces of CoSi2 (fluorite)", "what_changes": "the liner or cap", "about": "These values are gathered from the members' own records, and the series may have further members that aren't given here. A pair of members is compared in the methods that have both. The methods disagree on it if two put it in opposite orders, each by more than any stated margin, and it's otherwise too close to tell if one is within that margin. Signs are counted likewise. A percentage is null where the mean size is within the margin. Agreement between methods doesn't show that they're right.", "quantities": [{"quantity": "migration barrier in the easiest direction, in eV", "methods_and_checks": [{"for": ["coincidence interface of Si-terminated CoSi2(111) with N-terminated WC-type TaN(0001)", "coincidence interface of Si-terminated CoSi2(111) with N-terminated wurtzite AlN(000-1)", "coincidence interface of Si-terminated CoSi2(111) with Ru(0001)", "coincidence interface of Si-terminated CoSi2(111) with Si-terminated 3C-SiC(111)", "coincidence interface of Si-terminated CoSi2(111) with Ta-terminated WC-type TaN(0001)", "coincidence interface of Si-terminated CoSi2(111) with Ti(0001)", "coincidence interface of Si-terminated CoSi2(111) with bcc Ta(110)", "coincidence interface of Si-terminated CoSi2(111) with β-Si3N4(0001)"], "about": "r²SCAN forms and saddles in the DFT code, from a learned potential's search, with the other methods as single points on those structures, scaled to their own lattices. They're at 0 K, with one defect in a small periodic cell. Each migration barrier counts from the lowest state in its own cell, so an interface that binds the mover can have a higher one than the crystal and still carry more. A migration barrier leaves out the cost of forming the defect. Antisites weren't sought beside a guest, while one of the host's own defects stands for any small group that was found with that atom less or more. Guests weren't tried inside the liner or cap. This sort missed its lab check, of activation energies along wires' interfaces. Differences between liners or caps were off by 0.39 eV, or 128% of their measured size. Real liners and caps are often amorphous, and ours are crystals. "}, {"for": ["coincidence interface of Si-terminated CoSi2(111) with two sheets of graphene"], "about": "r²SCAN+rVV10 forms and saddles in the DFT code, from a learned potential's search, with the other methods as single points on those structures, scaled to their own lattices. They're at 0 K, with one defect in a small periodic cell. Each migration barrier counts from the lowest state in its own cell, so an interface that binds the mover can have a higher one than the crystal and still carry more. A migration barrier leaves out the cost of forming the defect. Antisites weren't sought beside a guest, while one of the host's own defects stands for any small group that was found with that atom less or more. Guests weren't tried inside the liner or cap. This sort missed its lab check, of activation energies along wires' interfaces. Differences between liners or caps were off by 0.39 eV, or 128% of their measured size. Real liners and caps are often amorphous, and ours are crystals. "}], "members": [{"member": "coincidence interface of Si-terminated CoSi2(111) with N-terminated WC-type TaN(0001)", "note": "For the Co interstitial, at the interface: in its lowest form the two sides have sheared by 0.4 Å, which one defect couldn't do to a wide interface, so its energy depends on the cell's coverage. For the Co interstitial, at the interface: the final single point at its highest point along [-101] is magnetic, which lowers it by 0.08 eV in r²SCAN, and it wasn't relaxed in that state.", "r²SCAN": 1.66, "PBEsol": 1.8, "RPBE": 1.41}, {"member": "coincidence interface of Si-terminated CoSi2(111) with N-terminated wurtzite AlN(000-1)", "r²SCAN": 1.73, "PBEsol": 1.82, "RPBE": 1.4}, {"member": "coincidence interface of Si-terminated CoSi2(111) with Ru(0001)", "r²SCAN": 2.7, "PBEsol": 2.71, "RPBE": 2.25}, {"member": "coincidence interface of Si-terminated CoSi2(111) with Si-terminated 3C-SiC(111)", "note": "For the Co interstitial, at the interface: the final single point at its highest point along [-101] is magnetic, which lowers it by 0.15 eV in r²SCAN, and it wasn't relaxed in that state.", "r²SCAN": 2.53, "PBEsol": 2.59, "RPBE": 2.26}, {"member": "coincidence interface of Si-terminated CoSi2(111) with Ta-terminated WC-type TaN(0001)", "note": "For the Co interstitial, at the interface: in this narrow cell it can travel through its periodic image, by a closed row of displaced atoms or by leaving a part of itself behind, which is no lone defect's route. Such forms, and the hops whose proposed paths do so, were set aside. For the Co interstitial, at the interface: at its highest point in either direction the two sides have sheared by 0.7 Å, which one defect couldn't do to a wide interface, so that barrier may depend on the cell's width.", "r²SCAN": 2.29, "PBEsol": 2.33, "RPBE": 1.93}, {"member": "coincidence interface of Si-terminated CoSi2(111) with Ti(0001)", "note": "For the Co interstitial, at the interface: in r²SCAN, the cell without the defect is magnetic, which may be an artefact. For the Co interstitial, at the interface: it probably lies lower just beyond the searched zone, so it may not stay at the interface. For the Co interstitial, at the interface: the final single point at its lowest form is magnetic, which lowers it by 0.24 eV in r²SCAN, and it wasn't relaxed in that state. For the Co interstitial, at the interface: the final single point at its highest point along [-101] is magnetic, which lowers it by 0.21 eV in r²SCAN, and it wasn't relaxed in that state.", "r²SCAN": 2.81, "PBEsol": 2.68, "RPBE": 2.47}, {"member": "coincidence interface of Si-terminated CoSi2(111) with bcc Ta(110)", "r²SCAN": 2.73, "PBEsol": 2.4, "RPBE": 2.24}, {"member": "coincidence interface of Si-terminated CoSi2(111) with two sheets of graphene", "note": "For the Co interstitial, at the interface: the final single point at its highest point along [-101] is magnetic, which lowers it by 0.55 eV in r²SCAN+rVV10, 0.08 eV in rev-vdW-DF2 and 0.12 eV in RPBE+D4, and it wasn't relaxed in that state. For the Co interstitial, at the interface: the final single points moved its barrier along [-101] by -0.46 eV, or 23%, so another route might be lower at their settings.", "r²SCAN+rVV10": 1.55, "rev-vdW-DF2": 1.73, "RPBE+D4": 2.07}, {"member": "coincidence interface of Si-terminated CoSi2(111) with β-Si3N4(0001)", "note": "For the Co interstitial, at the interface: the final single point at its highest point along [-101] is magnetic, which lowers it by 0.07 eV in r²SCAN, and it wasn't relaxed in that state. This cell is only 7.5 Å wide, so its energies depend on the coverage. ", "r²SCAN": 2.5, "PBEsol": 2.45, "RPBE": 2.23}], "agreement": {"margin": 0.05, "all methods": {"on_each_member's_sign": {"agree": 9, "disagree": 0}, "on_each_pair's_order": {"agree": 20, "disagree": 1, "too_close_to_tell": 7}}, "PBEsol against r²SCAN": {"on_each_member's_sign": {"agree": 8, "disagree": 0}, "on_each_pair's_order": {"agree": 22, "disagree": 1, "too_close_to_tell": 5}, "mean_difference": -0.0212, "mean_absolute_difference_as_percent_of_the_mean_size": 4.5, "mean_absolute_difference_in_changes_between_members_as_percent_of_their_mean_size": 33.2}, "RPBE against r²SCAN": {"on_each_member's_sign": {"agree": 8, "disagree": 0}, "on_each_pair's_order": {"agree": 21, "disagree": 0, "too_close_to_tell": 7}, "mean_difference": -0.345, "mean_absolute_difference_as_percent_of_the_mean_size": 14.6, "mean_absolute_difference_in_changes_between_members_as_percent_of_their_mean_size": 20.0}}}, {"quantity": "segregation energy of the lowest state, in eV (negative where it's bound)"}, {"quantity": "migration barrier in the easiest direction less the perfect crystal's, in eV", "methods_and_checks": [{"for": ["coincidence interface of Si-terminated CoSi2(111) with N-terminated WC-type TaN(0001)", "coincidence interface of Si-terminated CoSi2(111) with N-terminated wurtzite AlN(000-1)", "coincidence interface of Si-terminated CoSi2(111) with Ru(0001)", "coincidence interface of Si-terminated CoSi2(111) with Si-terminated 3C-SiC(111)", "coincidence interface of Si-terminated CoSi2(111) with Ta-terminated WC-type TaN(0001)", "coincidence interface of Si-terminated CoSi2(111) with Ti(0001)", "coincidence interface of Si-terminated CoSi2(111) with bcc Ta(110)", "coincidence interface of Si-terminated CoSi2(111) with β-Si3N4(0001)"], "about": "r²SCAN forms and saddles in the DFT code, from a learned potential's search, with the other methods as single points on those structures, scaled to their own lattices. They're at 0 K, with one defect in a small periodic cell. Each migration barrier counts from the lowest state in its own cell, so an interface that binds the mover can have a higher one than the crystal and still carry more. A migration barrier leaves out the cost of forming the defect. Antisites weren't sought beside a guest, while one of the host's own defects stands for any small group that was found with that atom less or more. Guests weren't tried inside the liner or cap. This sort missed its lab check, of activation energies along wires' interfaces. Differences between liners or caps were off by 0.39 eV, or 128% of their measured size. Real liners and caps are often amorphous, and ours are crystals. "}, {"for": ["coincidence interface of Si-terminated CoSi2(111) with two sheets of graphene"], "about": "r²SCAN+rVV10 forms and saddles in the DFT code, from a learned potential's search, with the other methods as single points on those structures, scaled to their own lattices. They're at 0 K, with one defect in a small periodic cell. Each migration barrier counts from the lowest state in its own cell, so an interface that binds the mover can have a higher one than the crystal and still carry more. A migration barrier leaves out the cost of forming the defect. Antisites weren't sought beside a guest, while one of the host's own defects stands for any small group that was found with that atom less or more. Guests weren't tried inside the liner or cap. This sort missed its lab check, of activation energies along wires' interfaces. Differences between liners or caps were off by 0.39 eV, or 128% of their measured size. Real liners and caps are often amorphous, and ours are crystals. "}], "members": [{"member": "coincidence interface of Si-terminated CoSi2(111) with N-terminated WC-type TaN(0001)", "note": "For the Co interstitial, at the interface: in its lowest form the two sides have sheared by 0.4 Å, which one defect couldn't do to a wide interface, so its energy depends on the cell's coverage. For the Co interstitial, at the interface: the final single point at its highest point along [-101] is magnetic, which lowers it by 0.08 eV in r²SCAN, and it wasn't relaxed in that state. ", "r²SCAN": -1.04, "PBEsol": -0.78, "RPBE": -0.91}, {"member": "coincidence interface of Si-terminated CoSi2(111) with N-terminated wurtzite AlN(000-1)", "r²SCAN": -0.96, "PBEsol": -0.76, "RPBE": -0.93}, {"member": "coincidence interface of Si-terminated CoSi2(111) with Ru(0001)", "r²SCAN": 0.01, "PBEsol": 0.13, "RPBE": -0.08}, {"member": "coincidence interface of Si-terminated CoSi2(111) with Si-terminated 3C-SiC(111)", "note": "For the Co interstitial, at the interface: the final single point at its highest point along [-101] is magnetic, which lowers it by 0.15 eV in r²SCAN, and it wasn't relaxed in that state. ", "PBEsol": 0.0}, {"member": "coincidence interface of Si-terminated CoSi2(111) with Ta-terminated WC-type TaN(0001)", "note": "For the Co interstitial, at the interface: in this narrow cell it can travel through its periodic image, by a closed row of displaced atoms or by leaving a part of itself behind, which is no lone defect's route. Such forms, and the hops whose proposed paths do so, were set aside. For the Co interstitial, at the interface: at its highest point in either direction the two sides have sheared by 0.7 Å, which one defect couldn't do to a wide interface, so that barrier may depend on the cell's width. ", "r²SCAN": -0.41, "PBEsol": -0.26, "RPBE": -0.39}, {"member": "coincidence interface of Si-terminated CoSi2(111) with Ti(0001)", "note": "For the Co interstitial, at the interface: in r²SCAN, the cell without the defect is magnetic, which may be an artefact. For the Co interstitial, at the interface: it probably lies lower just beyond the searched zone, so it may not stay at the interface. For the Co interstitial, at the interface: the final single point at its lowest form is magnetic, which lowers it by 0.24 eV in r²SCAN, and it wasn't relaxed in that state. For the Co interstitial, at the interface: the final single point at its highest point along [-101] is magnetic, which lowers it by 0.21 eV in r²SCAN, and it wasn't relaxed in that state. ", "PBEsol": 0.1, "RPBE": 0.13}, {"member": "coincidence interface of Si-terminated CoSi2(111) with bcc Ta(110)", "r²SCAN": 0.03, "PBEsol": -0.18, "RPBE": -0.09}, {"member": "coincidence interface of Si-terminated CoSi2(111) with two sheets of graphene", "note": "For the Co interstitial, at the interface: the final single point at its highest point along [-101] is magnetic, which lowers it by 0.55 eV in r²SCAN+rVV10, 0.08 eV in rev-vdW-DF2 and 0.12 eV in RPBE+D4, and it wasn't relaxed in that state. For the Co interstitial, at the interface: the final single points moved its barrier along [-101] by -0.46 eV, or 23%, so another route might be lower at their settings. For the Co interstitial, in the perfect crystal: in RPBE+D4, the program warns that its dispersion energy at its highest point in any direction may not compare with other structures'. ", "r²SCAN+rVV10": -1.19, "rev-vdW-DF2": -0.68, "RPBE+D4": -0.7}, {"member": "coincidence interface of Si-terminated CoSi2(111) with β-Si3N4(0001)", "note": "For the Co interstitial, at the interface: the final single point at its highest point along [-101] is magnetic, which lowers it by 0.07 eV in r²SCAN, and it wasn't relaxed in that state. This cell is only 7.5 Å wide, so its energies depend on the coverage. ", "r²SCAN": -0.2, "PBEsol": -0.14, "RPBE": -0.09}]}, {"quantity": "activation energy of that mover's dilute flux in the easiest direction less the perfect crystal's, in eV (with the segregation energy counted)"}]}